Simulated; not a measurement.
{"series": "Thermal ALD on Rh(100) with N2H4", "what_changes": "the metal's precursor", "about": "These values are gathered from the members' own records, and the series may have further members that aren't given here. A pair of members is compared in the methods that have both. The methods disagree on it if two put it in opposite orders, each by more than any stated margin, and it's otherwise too close to tell if one is within that margin. Signs are counted likewise. A percentage is null where the mean size is within the margin. Agreement between methods doesn't show that they're right.", "quantities": [{"quantity": "the lowest temperature at which the film grows, limited or not, in K", "methods_and_checks": ["Our own mean-field simulations of thermal ALD on one face of the film, every 25 °C from 50 to 650 °C, with rate constants from plane-wave DFT: rev-vdW-DF2's structures and vibrations, and each functional's single points. Doses are 10 Pa of the precursor for 2 s and 100 Pa of each co-reactant for 10 s. optB88-vdW is close kin to rev-vdW-DF2, and RPBE has no dispersion, which can give a molecule a false barrier to landing. The model has only the film's own surface and buries free carbon only where a quantity says so, so it can miss the decomposition that ends a real window. It assumes that by-products never return, so that an uphill cycle can run, that a dose of Si or B limits itself, and that just one layer of a compound film can react in a cycle, and mixes freely. It also assumes that H and a co-reactant's own species don't crowd the precursor's, though in DFT's layers they do. Many windows rest on that, so a note gives rev-vdW-DF2's value with shared crowding where it differs. Each cycle has its own list of steps, whose choice can change a carbon-bearing precursor's growth hundreds of times, and decide whether there is any. A full layer can jam, since a step's products need their whole size in it, which can give a false lack of growth. Growth can be very sensitive to those sizes: making one residue 7% smaller cut one cycle's a hundredfold, and giving fragments that differ only in H their own sizes, in place of one, moved some onsets by over 200 K, in several functionals alike. Growth counts as the film's where it's near its composition, the precursor doesn't go on depositing with its residues, and no one foreign solid stays favoured, with over one atom a nm² of its foreign elements on the face, through all the doses (in unlimited growth, the precursor's) of the last cycle, or of most of the last ones where they swing. One usually is after some dose, so a real film may be impure. Growth doesn't count as self-limited where a longer dose of the precursor, or of a co-reactant with Al or Zn, was found to raise the deposit steeply, to several layers. All four functionals put every checked deposition from a halide, a carbonyl or RuO4 too far uphill, by about half of its enthalpy's mean size, so a lack of growth, or etching, may be false even where they agree. This model missed our pass mark against published processes (70% of each outcome right, and temperatures within 50 K, better than guessing their median and 75% in order). So did an earlier version, whose cases guided its changes. It ran at its own doses, on flat faces, and is fitted to no case, but wasn't built blind to any. Growth counted, self-limited or not, at any temperature that the paper tried, unless one foreign solid stayed favoured. The figures are rev-vdW-DF2's. Its new cases are too few for a pass. Of 6 processes that grew the metal, it grew it in 3, but all of those are just old cases with one more dose. In 6 that grew an oxide or a nitride, it grew no metal, but nothing else either. For 7 precursors, its temperatures of decomposition were a mean 219 K from the published ones (42% of the absolute temperature; +162 K with its sign), or 120 K (23%; +40 K) if their carbon can become graphite, against 85 K for guessing their median. Many of the published ones are only upper bounds, and one is disputed. On the old cases, which are no test of the changes, it grew the metal in 19 of the 24 that did (RPBE in 4, and rev-vdW-DF2 in 2 if every adsorbate crowds every other), and wrongly in 3 of the 11 that didn't. It was off by 78 K (16%; +58 K) in 18 lowest reported temperatures of growth, against 47 K for guessing, and by 267 K (50%; +255 K) in 8 of decomposition, or 126 K (24%; +37 K) with graphite, against 86 K. Temperatures outside 50 to 650 °C count as those ends, and without graphite 9 of the 15 precursors didn't decompose below 650 °C. Most of the processes that grew the metal burn the ligands of Ru, Rh or Ir, and none confirms the model's growth from a chloride, or of a silicide or an aluminide. The model also missed our pass mark on published processes for Co, Cu, Ni, Pt, W and four nitrides, with no silicide or aluminide among them. They were listed beforehand, but the model was then changed after runs on closely related cycles, and a few weren't calculated. In rev-vdW-DF2 it grew the metal in 13 of 15 that did (7 if every adsorbate crowds every other, and 4 in RPBE), though two of those were only a Cu precursor's own decomposition. The count stayed at 13 until more of nitrogen's steps were added, which made it 14, but that came after these results had been seen, so the gain is no test. It grew the metal in just 2 of 12 more that had been set aside as poorer tests. It grew a conducting nitride in 2 of 10 that did, and only from 450 °C. Of 28 that gave an oxide, another nitride or nothing, it wrongly grew the conductor in 11 (4 with that crowding), and nothing in 14. With O₂ or O₃ as the only co-reactant, all 12 processes of Co, Cu, Ni and W really gave oxides, but it gave the metal in 7. It was off by a mean 122 K (23% of the absolute temperature; +89 K with its sign) in 11 lowest reported temperatures of growth, most of all on the nitrides, against 79 K for guessing their median. In 11 temperatures of decomposition, many only bounds and none on Cu or Ni, it was off by 264 K (51%; +264 K), or 135 K (26%; +84 K) with graphite, against 66 K. Those figures count as 650 °C the 2 that didn't grow below that, and the 7 that didn't decompose (1 with graphite)."], "members": [{"member": "Rh(C2H4)2(acac)", "note": "None up to 923 K in RPBE. With shared crowding, 748 K. The cycles already deposit from 648 K in optB88-vdW (solid C), and only the favouring of that solid keeps this from counting. How much of it would form wasn't calculated. At 400 °C rev-vdW-DF2 favours solid C after Rh(C2H4)2(acac), by 0.66 eV an atom. The model keeps such atoms on top, for another dose to remove, so a real film may be less pure, or that solid. The precursor's carbon has no sink in the model's main runs, so any that stays shuts the face, and limits the growth by assumption. A lack of deposition by the precursor alone, or a window's upper end, is therefore no sign that it's stable. Only bare C atoms and chains become graphite, so any other fragments can jam the face, and delay that by over 100 K.", "rev-vdW-DF2": 648.0, "r²SCAN+rVV10": 698.0, "optB88-vdW": 698.0}, {"member": "Rh(C2H4)2Cp", "note": "With shared crowding, 773 K. The cycles already deposit from 673 K in rev-vdW-DF2 (solid C), 673 K in r²SCAN+rVV10 (solid C), 673 K in optB88-vdW (solid C) and 723 K in RPBE (solid C), and only the favouring of that solid keeps this from counting. How much of it would form wasn't calculated. As the precursor lands, a ligand already lets go of much of its hold on the metal, so its binding includes that, and its first barriers aren't those of the whole molecule. Whether a search finds such a form is partly chance, and can make similar precursors' binding differ by over 2 eV. The precursor's carbon has no sink in the model's main runs, so any that stays shuts the face, and limits the growth by assumption. A lack of deposition by the precursor alone, or a window's upper end, is therefore no sign that it's stable. Only bare C atoms and chains become graphite, so any other fragments can jam the face, and delay that by over 100 K.", "rev-vdW-DF2": 698.0, "r²SCAN+rVV10": 748.0, "optB88-vdW": 723.0, "RPBE": 748.0}, {"member": "Rh(CH2CHCH2)(CO)2", "note": "With shared crowding, 798 K. The cycles already deposit from 623 K in rev-vdW-DF2 (solid C), 548 K in r²SCAN+rVV10 (solid C), 623 K in optB88-vdW (solid C) and 698 K in RPBE (solid C), and only the favouring of that solid keeps this from counting. How much of it would form wasn't calculated. The precursor's carbon has no sink in the model's main runs, so any that stays shuts the face, and limits the growth by assumption. A lack of deposition by the precursor alone, or a window's upper end, is therefore no sign that it's stable. Only bare C atoms and chains become graphite, so any other fragments can jam the face, and delay that by over 100 K. Near or below the simulated amounts of C*, DFT's layers rebuild the face or react, so their saturation is unsure, and a real face may go on reacting.", "rev-vdW-DF2": 698.0, "r²SCAN+rVV10": 723.0, "optB88-vdW": 698.0, "RPBE": 748.0}, {"member": "Rh(CH2CHCH2)3", "note": "With shared crowding, 773 K. The cycles already deposit from 648 K in rev-vdW-DF2 (solid C), 623 K in r²SCAN+rVV10 (solid C) and 648 K in optB88-vdW (solid C), and only the favouring of that solid keeps this from counting. How much of it would form wasn't calculated. As the precursor lands, a ligand already lets go of much of its hold on the metal, so its binding includes that, and its first barriers aren't those of the whole molecule. Whether a search finds such a form is partly chance, and can make similar precursors' binding differ by over 2 eV. The precursor's carbon has no sink in the model's main runs, so any that stays shuts the face, and limits the growth by assumption. A lack of deposition by the precursor alone, or a window's upper end, is therefore no sign that it's stable. In the other limit, if its carbon can also become graphite with no barrier, which may be too easy, the precursor alone first goes on depositing at 200 °C in rev-vdW-DF2. Only bare C atoms and chains become graphite, so any other fragments can jam the face, and delay that by over 100 K. Near or below the simulated amounts of C*, DFT's layers rebuild the face or react, so their saturation is unsure, and a real face may go on reacting.", "rev-vdW-DF2": 698.0, "r²SCAN+rVV10": 723.0, "optB88-vdW": 698.0, "RPBE": 748.0}, {"member": "Rh(CH2CHCHCH2)Cp", "note": "With shared crowding, 798 K. The cycles already deposit from 648 K in rev-vdW-DF2 (solid C), 373 K in r²SCAN+rVV10 (solid C), 423 K in optB88-vdW (solid C) and 723 K in RPBE (solid C), and only the favouring of that solid keeps this from counting. How much of it would form wasn't calculated. As the precursor lands, a ligand already lets go of much of its hold on the metal, so its binding includes that, and its first barriers aren't those of the whole molecule. Whether a search finds such a form is partly chance, and can make similar precursors' binding differ by over 2 eV. The precursor's carbon has no sink in the model's main runs, so any that stays shuts the face, and limits the growth by assumption. A lack of deposition by the precursor alone, or a window's upper end, is therefore no sign that it's stable. In the other limit, if its carbon can also become graphite with no barrier, which may be too easy, the precursor alone first goes on depositing at 275 °C in rev-vdW-DF2. Only bare C atoms and chains become graphite, so any other fragments can jam the face, and delay that by over 100 K. Near or below the simulated amounts of C*, DFT's layers rebuild the face or react, so their saturation is unsure, and a real face may go on reacting.", "rev-vdW-DF2": 698.0, "r²SCAN+rVV10": 723.0, "optB88-vdW": 698.0, "RPBE": 748.0}, {"member": "Rh(EtCp)(chd)", "note": "None up to 923 K in RPBE. With shared crowding, 748 K. The cycles already deposit from 698 K in r²SCAN+rVV10 (solid C) and 673 K in optB88-vdW (solid C), and only the favouring of that solid keeps this from counting. How much of it would form wasn't calculated. At 400 °C, in most or all of the last cycles, rev-vdW-DF2 favours solid C after Rh(EtCp)(chd), by 0.67 eV an atom. The model keeps such atoms on top, for another dose to remove, so a real film may be less pure, or that solid. The precursor's carbon has no sink in the model's main runs, so any that stays shuts the face, and limits the growth by assumption. A lack of deposition by the precursor alone, or a window's upper end, is therefore no sign that it's stable. In the other limit, if its carbon can also become graphite with no barrier, which may be too easy, the precursor alone first goes on depositing at 275 °C in rev-vdW-DF2. Only bare C atoms and chains become graphite, so any other fragments can jam the face, and delay that by over 100 K. At 400 °C in rev-vdW-DF2; 425 °C in optB88-vdW the cycles don't settle, but swing, and their mean is given. Such swings need the model's uniform layer, and may not be real.", "rev-vdW-DF2": 673.0, "r²SCAN+rVV10": 723.0, "optB88-vdW": 698.0}, {"member": "Rh(EtCp)(cod)", "note": "None up to 923 K in RPBE. With shared crowding, 773 K. The cycles already deposit from 673 K in rev-vdW-DF2 (solid C) and 673 K in optB88-vdW (solid C), and only the favouring of that solid keeps this from counting. How much of it would form wasn't calculated. The precursor's carbon has no sink in the model's main runs, so any that stays shuts the face, and limits the growth by assumption. A lack of deposition by the precursor alone, or a window's upper end, is therefore no sign that it's stable. In the other limit, if its carbon can also become graphite with no barrier, which may be too easy, the precursor alone first goes on depositing at 275 °C in rev-vdW-DF2. Only bare C atoms and chains become graphite, so any other fragments can jam the face, and delay that by over 100 K. Such swings need the model's uniform layer, and may not be real.", "rev-vdW-DF2": 698.0, "r²SCAN+rVV10": 698.0, "optB88-vdW": 698.0}, {"member": "Rh(MeCp)(chd)", "note": "None up to 923 K in RPBE. With shared crowding, 748 K. The cycles already deposit from 698 K in r²SCAN+rVV10 (solid C) and 673 K in optB88-vdW (solid C), and only the favouring of that solid keeps this from counting. How much of it would form wasn't calculated. At 400 °C, in most or all of the last cycles, rev-vdW-DF2 favours solid C after Rh(MeCp)(chd), by 0.65 eV an atom. The model keeps such atoms on top, for another dose to remove, so a real film may be less pure, or that solid. The precursor's carbon has no sink in the model's main runs, so any that stays shuts the face, and limits the growth by assumption. A lack of deposition by the precursor alone, or a window's upper end, is therefore no sign that it's stable. In the other limit, if its carbon can also become graphite with no barrier, which may be too easy, the precursor alone first goes on depositing at 275 °C in rev-vdW-DF2. Only bare C atoms and chains become graphite, so any other fragments can jam the face, and delay that by over 100 K. Such swings need the model's uniform layer, and may not be real.", "rev-vdW-DF2": 648.0, "r²SCAN+rVV10": 723.0, "optB88-vdW": 698.0}, {"member": "Rh(acac)(CO)2", "note": "With shared crowding, 748 K. The cycles already deposit from 623 K in rev-vdW-DF2 (solid C), 573 K in r²SCAN+rVV10 (solid C) and 623 K in optB88-vdW (solid C), and only the favouring of that solid keeps this from counting. How much of it would form wasn't calculated. The precursor's carbon has no sink in the model's main runs, so any that stays shuts the face, and limits the growth by assumption. A lack of deposition by the precursor alone, or a window's upper end, is therefore no sign that it's stable. In the other limit, if its carbon can also become graphite with no barrier, which may be too easy, the precursor alone first goes on depositing at 125 °C in rev-vdW-DF2. Only bare C atoms and chains become graphite, so any other fragments can jam the face, and delay that by over 100 K. Near or below the simulated amounts of C*, DFT's layers rebuild the face or react, so their saturation is unsure, and a real face may go on reacting.", "rev-vdW-DF2": 698.0, "r²SCAN+rVV10": 723.0, "optB88-vdW": 698.0, "RPBE": 723.0}, {"member": "Rh(acac)(cod)", "note": "None up to 923 K in RPBE. With shared crowding, 773 K. The cycles already deposit from 673 K in optB88-vdW (solid C), and only the favouring of that solid keeps this from counting. How much of it would form wasn't calculated. At 400 °C rev-vdW-DF2 favours solid C after Rh(acac)(cod), by 0.64 eV an atom. The model keeps such atoms on top, for another dose to remove, so a real film may be less pure, or that solid. The precursor's carbon has no sink in the model's main runs, so any that stays shuts the face, and limits the growth by assumption. A lack of deposition by the precursor alone, or a window's upper end, is therefore no sign that it's stable. In the other limit, if its carbon can also become graphite with no barrier, which may be too easy, the precursor alone first goes on depositing at 275 °C in rev-vdW-DF2. Only bare C atoms and chains become graphite, so any other fragments can jam the face, and delay that by over 100 K. At 350 to 400 °C in optB88-vdW the cycles don't settle, but swing, and their mean is given. Such swings need the model's uniform layer, and may not be real.", "rev-vdW-DF2": 673.0, "r²SCAN+rVV10": 698.0, "optB88-vdW": 698.0}, {"member": "Rh(acac)3", "note": "None up to 923 K in RPBE. With shared crowding, 748 K. The cycles already deposit from 648 K in optB88-vdW (solid C), and only the favouring of that solid keeps this from counting. How much of it would form wasn't calculated. At 400 °C rev-vdW-DF2 favours solid C after Rh(acac)3, by 0.28 eV an atom. The model keeps such atoms on top, for another dose to remove, so a real film may be less pure, or that solid. The precursor's carbon has no sink in the model's main runs, so any that stays shuts the face, and limits the growth by assumption. A lack of deposition by the precursor alone, or a window's upper end, is therefore no sign that it's stable. Only bare C atoms and chains become graphite, so any other fragments can jam the face, and delay that by over 100 K.", "rev-vdW-DF2": 648.0, "r²SCAN+rVV10": 698.0, "optB88-vdW": 698.0}, {"member": "Rh(cod)Cp", "note": "None up to 923 K in RPBE. With shared crowding, 748 K. The cycles already deposit from 673 K in optB88-vdW (solid C), and only the favouring of that solid keeps this from counting. How much of it would form wasn't calculated. At 400 °C, in most or all of the last cycles, rev-vdW-DF2 favours solid C after Rh(cod)Cp, by 0.64 eV an atom. The model keeps such atoms on top, for another dose to remove, so a real film may be less pure, or that solid. The precursor's carbon has no sink in the model's main runs, so any that stays shuts the face, and limits the growth by assumption. A lack of deposition by the precursor alone, or a window's upper end, is therefore no sign that it's stable. In the other limit, if its carbon can also become graphite with no barrier, which may be too easy, the precursor alone first goes on depositing at 275 °C in rev-vdW-DF2. Only bare C atoms and chains become graphite, so any other fragments can jam the face, and delay that by over 100 K. Such swings need the model's uniform layer, and may not be real.", "rev-vdW-DF2": 673.0, "r²SCAN+rVV10": 698.0, "optB88-vdW": 698.0}, {"member": "Rh(hfac)(CO)2", "note": "With shared crowding, 748 K. The cycles already deposit from 598 K in r²SCAN+rVV10 (solid C) and 648 K in optB88-vdW (solid C), and only the favouring of that solid keeps this from counting. How much of it would form wasn't calculated. At 400 °C rev-vdW-DF2 favours solid C after Rh(hfac)(CO)2, by 0.57 eV an atom. The model keeps such atoms on top, for another dose to remove, so a real film may be less pure, or that solid. The precursor's carbon has no sink in the model's main runs, so any that stays shuts the face, and limits the growth by assumption. A lack of deposition by the precursor alone, or a window's upper end, is therefore no sign that it's stable. In the other limit, if its carbon can also become graphite with no barrier, which may be too easy, the precursor alone still stops up to 650 °C in rev-vdW-DF2. Other residues, or fragments that don't reach bare C, can still shut the face, so that is no sign of stability either. Such swings need the model's uniform layer, and may not be real.", "rev-vdW-DF2": 648.0, "r²SCAN+rVV10": 673.0, "optB88-vdW": 698.0, "RPBE": 723.0}, {"member": "RhCp(CO)2", "note": "With shared crowding, 823 K. The cycles already deposit from 673 K in rev-vdW-DF2 (solid C), 398 K in r²SCAN+rVV10 (solid C), 398 K in optB88-vdW (solid C) and 723 K in RPBE (solid C), and only the favouring of that solid keeps this from counting. How much of it would form wasn't calculated. As the precursor lands, a ligand already lets go of much of its hold on the metal, so its binding includes that, and its first barriers aren't those of the whole molecule. Whether a search finds such a form is partly chance, and can make similar precursors' binding differ by over 2 eV. The precursor's carbon has no sink in the model's main runs, so any that stays shuts the face, and limits the growth by assumption. A lack of deposition by the precursor alone, or a window's upper end, is therefore no sign that it's stable. Only bare C atoms and chains become graphite, so any other fragments can jam the face, and delay that by over 100 K. ", "rev-vdW-DF2": 723.0, "r²SCAN+rVV10": 748.0, "optB88-vdW": 723.0, "RPBE": 748.0}, {"member": "[RhCl(CO)2]2", "note": "Perhaps lower in optB88-vdW. With shared crowding, 373 K. Its outcome depends on steps whose tops weren't found. The precursor's carbon has no sink in the model's main runs, so any that stays shuts the face, and limits the growth by assumption. A lack of deposition by the precursor alone, or a window's upper end, is therefore no sign that it's stable. In the other limit, if its carbon can also become graphite with no barrier, which may be too easy, the precursor alone first goes on depositing at 200 °C in rev-vdW-DF2. Only bare C atoms and chains become graphite, so any other fragments can jam the face, and delay that by over 100 K. RhCl3 (which is assumed to be as volatile as RhI3) leaves as fast as its vapour pressure in the model allows at 475 to 575 °C in rev-vdW-DF2; 550 to 650 °C in r²SCAN+rVV10; 525 to 650 °C in optB88-vdW. That rate is an upper bound, and the pressure can be several powers of ten off, so any etching, onset or end of growth there is unsure.", "rev-vdW-DF2": 348.0, "r²SCAN+rVV10": 348.0, "optB88-vdW": 323.0, "RPBE": 423.0}, {"member": "[RhCl(PF3)2]2", "note": "Perhaps lower in rev-vdW-DF2, r²SCAN+rVV10 and optB88-vdW. With shared crowding, 398 K.", "rev-vdW-DF2": 323.0, "r²SCAN+rVV10": 323.0, "optB88-vdW": 323.0, "RPBE": 423.0}], "agreement": {"margin": 25.0, "all methods but RPBE": {"on_each_member's_sign": {"agree": 16, "disagree": 0}, "on_each_pair's_order": {"agree": 28, "disagree": 0, "too_close_to_tell": 92}}, "all methods": {"on_each_member's_sign": {"agree": 16, "disagree": 0}, "on_each_pair's_order": {"agree": 28, "disagree": 0, "too_close_to_tell": 92}}, "r²SCAN+rVV10 against rev-vdW-DF2": {"on_each_member's_sign": {"agree": 16, "disagree": 0}, "on_each_pair's_order": {"agree": 40, "disagree": 0, "too_close_to_tell": 80}, "mean_difference": 29.7, "mean_absolute_difference_as_percent_of_the_mean_size": 4.7, "mean_absolute_difference_in_changes_between_members_as_percent_of_their_mean_size": 22.3}, "optB88-vdW against rev-vdW-DF2": {"on_each_member's_sign": {"agree": 16, "disagree": 0}, "on_each_pair's_order": {"agree": 28, "disagree": 0, "too_close_to_tell": 92}, "mean_difference": 17.2, "mean_absolute_difference_as_percent_of_the_mean_size": 3.2, "mean_absolute_difference_in_changes_between_members_as_percent_of_their_mean_size": 26.0}, "RPBE against rev-vdW-DF2": {"on_each_member's_sign": {"agree": 9, "disagree": 0}, "on_each_pair's_order": {"agree": 14, "disagree": 0, "too_close_to_tell": 22}, "mean_difference": 55.6, "mean_absolute_difference_as_percent_of_the_mean_size": 9.0, "mean_absolute_difference_in_changes_between_members_as_percent_of_their_mean_size": 18.2}}}, {"quantity": "the lowest temperature at which the precursor by itself goes on depositing its metal, or a carbide, nitride, oxide or phosphide of it, in K", "methods_and_checks": ["Our own mean-field simulations of thermal ALD on one face of the film, every 25 °C from 50 to 650 °C, with rate constants from plane-wave DFT: rev-vdW-DF2's structures and vibrations, and each functional's single points. Doses are 10 Pa of the precursor for 2 s and 100 Pa of each co-reactant for 10 s. optB88-vdW is close kin to rev-vdW-DF2, and RPBE has no dispersion, which can give a molecule a false barrier to landing. The model has only the film's own surface and buries free carbon only where a quantity says so, so it can miss the decomposition that ends a real window. It assumes that by-products never return, so that an uphill cycle can run, that a dose of Si or B limits itself, and that just one layer of a compound film can react in a cycle, and mixes freely. It also assumes that H and a co-reactant's own species don't crowd the precursor's, though in DFT's layers they do. Many windows rest on that, so a note gives rev-vdW-DF2's value with shared crowding where it differs. Each cycle has its own list of steps, whose choice can change a carbon-bearing precursor's growth hundreds of times, and decide whether there is any. A full layer can jam, since a step's products need their whole size in it, which can give a false lack of growth. Growth can be very sensitive to those sizes: making one residue 7% smaller cut one cycle's a hundredfold, and giving fragments that differ only in H their own sizes, in place of one, moved some onsets by over 200 K, in several functionals alike. Growth counts as the film's where it's near its composition, the precursor doesn't go on depositing with its residues, and no one foreign solid stays favoured, with over one atom a nm² of its foreign elements on the face, through all the doses (in unlimited growth, the precursor's) of the last cycle, or of most of the last ones where they swing. One usually is after some dose, so a real film may be impure. Growth doesn't count as self-limited where a longer dose of the precursor, or of a co-reactant with Al or Zn, was found to raise the deposit steeply, to several layers. All four functionals put every checked deposition from a halide, a carbonyl or RuO4 too far uphill, by about half of its enthalpy's mean size, so a lack of growth, or etching, may be false even where they agree. This model missed our pass mark against published processes (70% of each outcome right, and temperatures within 50 K, better than guessing their median and 75% in order). So did an earlier version, whose cases guided its changes. It ran at its own doses, on flat faces, and is fitted to no case, but wasn't built blind to any. Growth counted, self-limited or not, at any temperature that the paper tried, unless one foreign solid stayed favoured. The figures are rev-vdW-DF2's. Its new cases are too few for a pass. Of 6 processes that grew the metal, it grew it in 3, but all of those are just old cases with one more dose. In 6 that grew an oxide or a nitride, it grew no metal, but nothing else either. For 7 precursors, its temperatures of decomposition were a mean 219 K from the published ones (42% of the absolute temperature; +162 K with its sign), or 120 K (23%; +40 K) if their carbon can become graphite, against 85 K for guessing their median. Many of the published ones are only upper bounds, and one is disputed. On the old cases, which are no test of the changes, it grew the metal in 19 of the 24 that did (RPBE in 4, and rev-vdW-DF2 in 2 if every adsorbate crowds every other), and wrongly in 3 of the 11 that didn't. It was off by 78 K (16%; +58 K) in 18 lowest reported temperatures of growth, against 47 K for guessing, and by 267 K (50%; +255 K) in 8 of decomposition, or 126 K (24%; +37 K) with graphite, against 86 K. Temperatures outside 50 to 650 °C count as those ends, and without graphite 9 of the 15 precursors didn't decompose below 650 °C. Most of the processes that grew the metal burn the ligands of Ru, Rh or Ir, and none confirms the model's growth from a chloride, or of a silicide or an aluminide. The model also missed our pass mark on published processes for Co, Cu, Ni, Pt, W and four nitrides, with no silicide or aluminide among them. They were listed beforehand, but the model was then changed after runs on closely related cycles, and a few weren't calculated. In rev-vdW-DF2 it grew the metal in 13 of 15 that did (7 if every adsorbate crowds every other, and 4 in RPBE), though two of those were only a Cu precursor's own decomposition. The count stayed at 13 until more of nitrogen's steps were added, which made it 14, but that came after these results had been seen, so the gain is no test. It grew the metal in just 2 of 12 more that had been set aside as poorer tests. It grew a conducting nitride in 2 of 10 that did, and only from 450 °C. Of 28 that gave an oxide, another nitride or nothing, it wrongly grew the conductor in 11 (4 with that crowding), and nothing in 14. With O₂ or O₃ as the only co-reactant, all 12 processes of Co, Cu, Ni and W really gave oxides, but it gave the metal in 7. It was off by a mean 122 K (23% of the absolute temperature; +89 K with its sign) in 11 lowest reported temperatures of growth, most of all on the nitrides, against 79 K for guessing their median. In 11 temperatures of decomposition, many only bounds and none on Cu or Ni, it was off by 264 K (51%; +264 K), or 135 K (26%; +84 K) with graphite, against 66 K. Those figures count as 650 °C the 2 that didn't grow below that, and the 7 that didn't decompose (1 with graphite)."], "members": [{"member": "Rh(C2H4)2(acac)", "note": "No temperature can be given in rev-vdW-DF2, r²SCAN+rVV10, optB88-vdW and RPBE. The precursor's carbon has no sink in the model's main runs, so any that stays shuts the face, and limits the growth by assumption. A lack of deposition by the precursor alone, or a window's upper end, is therefore no sign that it's stable. Only bare C atoms and chains become graphite, so any other fragments can jam the face, and delay that by over 100 K."}, {"member": "Rh(C2H4)2Cp", "note": "No temperature can be given in rev-vdW-DF2, r²SCAN+rVV10, optB88-vdW and RPBE. As the precursor lands, a ligand already lets go of much of its hold on the metal, so its binding includes that, and its first barriers aren't those of the whole molecule. Whether a search finds such a form is partly chance, and can make similar precursors' binding differ by over 2 eV. The precursor's carbon has no sink in the model's main runs, so any that stays shuts the face, and limits the growth by assumption. A lack of deposition by the precursor alone, or a window's upper end, is therefore no sign that it's stable. Only bare C atoms and chains become graphite, so any other fragments can jam the face, and delay that by over 100 K."}, {"member": "Rh(CH2CHCH2)(CO)2", "note": "No temperature can be given in rev-vdW-DF2, r²SCAN+rVV10, optB88-vdW and RPBE. The precursor's carbon has no sink in the model's main runs, so any that stays shuts the face, and limits the growth by assumption. A lack of deposition by the precursor alone, or a window's upper end, is therefore no sign that it's stable. Only bare C atoms and chains become graphite, so any other fragments can jam the face, and delay that by over 100 K. Near or below the simulated amounts of C*, DFT's layers rebuild the face or react, so their saturation is unsure, and a real face may go on reacting."}, {"member": "Rh(CH2CHCH2)3", "note": "No temperature can be given in rev-vdW-DF2, r²SCAN+rVV10, optB88-vdW and RPBE. As the precursor lands, a ligand already lets go of much of its hold on the metal, so its binding includes that, and its first barriers aren't those of the whole molecule. Whether a search finds such a form is partly chance, and can make similar precursors' binding differ by over 2 eV. The precursor's carbon has no sink in the model's main runs, so any that stays shuts the face, and limits the growth by assumption. A lack of deposition by the precursor alone, or a window's upper end, is therefore no sign that it's stable. In the other limit, if its carbon can also become graphite with no barrier, which may be too easy, the precursor alone first goes on depositing at 200 °C in rev-vdW-DF2. Only bare C atoms and chains become graphite, so any other fragments can jam the face, and delay that by over 100 K. Near or below the simulated amounts of C*, DFT's layers rebuild the face or react, so their saturation is unsure, and a real face may go on reacting."}, {"member": "Rh(CH2CHCHCH2)Cp", "note": "No temperature can be given in rev-vdW-DF2, r²SCAN+rVV10, optB88-vdW and RPBE. As the precursor lands, a ligand already lets go of much of its hold on the metal, so its binding includes that, and its first barriers aren't those of the whole molecule. Whether a search finds such a form is partly chance, and can make similar precursors' binding differ by over 2 eV. The precursor's carbon has no sink in the model's main runs, so any that stays shuts the face, and limits the growth by assumption. A lack of deposition by the precursor alone, or a window's upper end, is therefore no sign that it's stable. In the other limit, if its carbon can also become graphite with no barrier, which may be too easy, the precursor alone first goes on depositing at 275 °C in rev-vdW-DF2. Only bare C atoms and chains become graphite, so any other fragments can jam the face, and delay that by over 100 K. Near or below the simulated amounts of C*, DFT's layers rebuild the face or react, so their saturation is unsure, and a real face may go on reacting."}, {"member": "Rh(EtCp)(chd)", "note": "No temperature can be given in rev-vdW-DF2, r²SCAN+rVV10, optB88-vdW and RPBE. The precursor's carbon has no sink in the model's main runs, so any that stays shuts the face, and limits the growth by assumption. A lack of deposition by the precursor alone, or a window's upper end, is therefore no sign that it's stable. In the other limit, if its carbon can also become graphite with no barrier, which may be too easy, the precursor alone first goes on depositing at 275 °C in rev-vdW-DF2. Only bare C atoms and chains become graphite, so any other fragments can jam the face, and delay that by over 100 K."}, {"member": "Rh(EtCp)(cod)", "note": "No temperature can be given in rev-vdW-DF2, r²SCAN+rVV10, optB88-vdW and RPBE. The precursor's carbon has no sink in the model's main runs, so any that stays shuts the face, and limits the growth by assumption. A lack of deposition by the precursor alone, or a window's upper end, is therefore no sign that it's stable. In the other limit, if its carbon can also become graphite with no barrier, which may be too easy, the precursor alone first goes on depositing at 275 °C in rev-vdW-DF2. Only bare C atoms and chains become graphite, so any other fragments can jam the face, and delay that by over 100 K."}, {"member": "Rh(MeCp)(chd)", "note": "No temperature can be given in rev-vdW-DF2, r²SCAN+rVV10, optB88-vdW and RPBE. The precursor's carbon has no sink in the model's main runs, so any that stays shuts the face, and limits the growth by assumption. A lack of deposition by the precursor alone, or a window's upper end, is therefore no sign that it's stable. In the other limit, if its carbon can also become graphite with no barrier, which may be too easy, the precursor alone first goes on depositing at 275 °C in rev-vdW-DF2. Only bare C atoms and chains become graphite, so any other fragments can jam the face, and delay that by over 100 K."}, {"member": "Rh(acac)(CO)2", "note": "No temperature can be given in rev-vdW-DF2, r²SCAN+rVV10, optB88-vdW and RPBE. The precursor's carbon has no sink in the model's main runs, so any that stays shuts the face, and limits the growth by assumption. A lack of deposition by the precursor alone, or a window's upper end, is therefore no sign that it's stable. In the other limit, if its carbon can also become graphite with no barrier, which may be too easy, the precursor alone first goes on depositing at 125 °C in rev-vdW-DF2. Only bare C atoms and chains become graphite, so any other fragments can jam the face, and delay that by over 100 K. Near or below the simulated amounts of C*, DFT's layers rebuild the face or react, so their saturation is unsure, and a real face may go on reacting."}, {"member": "Rh(acac)(cod)", "note": "No temperature can be given in rev-vdW-DF2, r²SCAN+rVV10, optB88-vdW and RPBE. The precursor's carbon has no sink in the model's main runs, so any that stays shuts the face, and limits the growth by assumption. A lack of deposition by the precursor alone, or a window's upper end, is therefore no sign that it's stable. In the other limit, if its carbon can also become graphite with no barrier, which may be too easy, the precursor alone first goes on depositing at 275 °C in rev-vdW-DF2. Only bare C atoms and chains become graphite, so any other fragments can jam the face, and delay that by over 100 K."}, {"member": "Rh(acac)3", "note": "No temperature can be given in rev-vdW-DF2, r²SCAN+rVV10, optB88-vdW and RPBE. The precursor's carbon has no sink in the model's main runs, so any that stays shuts the face, and limits the growth by assumption. A lack of deposition by the precursor alone, or a window's upper end, is therefore no sign that it's stable. Only bare C atoms and chains become graphite, so any other fragments can jam the face, and delay that by over 100 K."}, {"member": "Rh(cod)Cp", "note": "No temperature can be given in rev-vdW-DF2, r²SCAN+rVV10, optB88-vdW and RPBE. The precursor's carbon has no sink in the model's main runs, so any that stays shuts the face, and limits the growth by assumption. A lack of deposition by the precursor alone, or a window's upper end, is therefore no sign that it's stable. In the other limit, if its carbon can also become graphite with no barrier, which may be too easy, the precursor alone first goes on depositing at 275 °C in rev-vdW-DF2. Only bare C atoms and chains become graphite, so any other fragments can jam the face, and delay that by over 100 K."}, {"member": "Rh(hfac)(CO)2", "note": "No temperature can be given in rev-vdW-DF2, r²SCAN+rVV10, optB88-vdW and RPBE. The precursor's carbon has no sink in the model's main runs, so any that stays shuts the face, and limits the growth by assumption. A lack of deposition by the precursor alone, or a window's upper end, is therefore no sign that it's stable. In the other limit, if its carbon can also become graphite with no barrier, which may be too easy, the precursor alone still stops up to 650 °C in rev-vdW-DF2. Other residues, or fragments that don't reach bare C, can still shut the face, so that is no sign of stability either."}, {"member": "RhCp(CO)2", "note": "No temperature can be given in rev-vdW-DF2, r²SCAN+rVV10, optB88-vdW and RPBE. As the precursor lands, a ligand already lets go of much of its hold on the metal, so its binding includes that, and its first barriers aren't those of the whole molecule. Whether a search finds such a form is partly chance, and can make similar precursors' binding differ by over 2 eV. The precursor's carbon has no sink in the model's main runs, so any that stays shuts the face, and limits the growth by assumption. A lack of deposition by the precursor alone, or a window's upper end, is therefore no sign that it's stable. Only bare C atoms and chains become graphite, so any other fragments can jam the face, and delay that by over 100 K."}, {"member": "[RhCl(CO)2]2", "note": "Its outcome depends on steps whose tops weren't found. The precursor's carbon has no sink in the model's main runs, so any that stays shuts the face, and limits the growth by assumption. A lack of deposition by the precursor alone, or a window's upper end, is therefore no sign that it's stable. In the other limit, if its carbon can also become graphite with no barrier, which may be too easy, the precursor alone first goes on depositing at 200 °C in rev-vdW-DF2. Only bare C atoms and chains become graphite, so any other fragments can jam the face, and delay that by over 100 K. RhCl3 (which is assumed to be as volatile as RhI3) leaves as fast as its vapour pressure in the model allows at 475 to 575 °C in rev-vdW-DF2; 550 to 650 °C in r²SCAN+rVV10; 525 to 650 °C in optB88-vdW. That rate is an upper bound, and the pressure can be several powers of ten off, so any etching, onset or end of growth there is unsure.", "rev-vdW-DF2": 473.0, "r²SCAN+rVV10": 548.0, "optB88-vdW": 473.0, "RPBE": 448.0}, {"member": "[RhCl(PF3)2]2", "rev-vdW-DF2": 623.0, "r²SCAN+rVV10": 698.0, "optB88-vdW": 648.0, "RPBE": 598.0}], "agreement": {"margin": 25.0, "all methods but RPBE": {"on_each_member's_sign": {"agree": 2, "disagree": 0}, "on_each_pair's_order": {"agree": 1, "disagree": 0}}, "all methods": {"on_each_member's_sign": {"agree": 2, "disagree": 0}, "on_each_pair's_order": {"agree": 1, "disagree": 0}}, "r²SCAN+rVV10 against rev-vdW-DF2": {"on_each_member's_sign": {"agree": 2, "disagree": 0}, "on_each_pair's_order": {"agree": 1, "disagree": 0}, "mean_difference": 75.0, "mean_absolute_difference_as_percent_of_the_mean_size": 13.7, "mean_absolute_difference_in_changes_between_members_as_percent_of_their_mean_size": 0.0}, "optB88-vdW against rev-vdW-DF2": {"on_each_member's_sign": {"agree": 2, "disagree": 0}, "on_each_pair's_order": {"agree": 1, "disagree": 0}, "mean_difference": 12.5, "mean_absolute_difference_as_percent_of_the_mean_size": 2.3, "mean_absolute_difference_in_changes_between_members_as_percent_of_their_mean_size": 16.7}, "RPBE against rev-vdW-DF2": {"on_each_member's_sign": {"agree": 2, "disagree": 0}, "on_each_pair's_order": {"agree": 1, "disagree": 0}, "mean_difference": -25.0, "mean_absolute_difference_as_percent_of_the_mean_size": 4.6, "mean_absolute_difference_in_changes_between_members_as_percent_of_their_mean_size": 0.0}}}, {"quantity": "the lowest temperature at which one dose of the precursor by itself leaves a C atom a nm² in broken ligands, in K", "methods_and_checks": ["Our own mean-field simulations of thermal ALD on one face of the film, every 25 °C from 50 to 650 °C, with rate constants from plane-wave DFT: rev-vdW-DF2's structures and vibrations, and each functional's single points. Doses are 10 Pa of the precursor for 2 s and 100 Pa of each co-reactant for 10 s. optB88-vdW is close kin to rev-vdW-DF2, and RPBE has no dispersion, which can give a molecule a false barrier to landing. The model has only the film's own surface and buries free carbon only where a quantity says so, so it can miss the decomposition that ends a real window. It assumes that by-products never return, so that an uphill cycle can run, that a dose of Si or B limits itself, and that just one layer of a compound film can react in a cycle, and mixes freely. It also assumes that H and a co-reactant's own species don't crowd the precursor's, though in DFT's layers they do. Many windows rest on that, so a note gives rev-vdW-DF2's value with shared crowding where it differs. Each cycle has its own list of steps, whose choice can change a carbon-bearing precursor's growth hundreds of times, and decide whether there is any. A full layer can jam, since a step's products need their whole size in it, which can give a false lack of growth. Growth can be very sensitive to those sizes: making one residue 7% smaller cut one cycle's a hundredfold, and giving fragments that differ only in H their own sizes, in place of one, moved some onsets by over 200 K, in several functionals alike. Growth counts as the film's where it's near its composition, the precursor doesn't go on depositing with its residues, and no one foreign solid stays favoured, with over one atom a nm² of its foreign elements on the face, through all the doses (in unlimited growth, the precursor's) of the last cycle, or of most of the last ones where they swing. One usually is after some dose, so a real film may be impure. Growth doesn't count as self-limited where a longer dose of the precursor, or of a co-reactant with Al or Zn, was found to raise the deposit steeply, to several layers. All four functionals put every checked deposition from a halide, a carbonyl or RuO4 too far uphill, by about half of its enthalpy's mean size, so a lack of growth, or etching, may be false even where they agree. This model missed our pass mark against published processes (70% of each outcome right, and temperatures within 50 K, better than guessing their median and 75% in order). So did an earlier version, whose cases guided its changes. It ran at its own doses, on flat faces, and is fitted to no case, but wasn't built blind to any. Growth counted, self-limited or not, at any temperature that the paper tried, unless one foreign solid stayed favoured. The figures are rev-vdW-DF2's. Its new cases are too few for a pass. Of 6 processes that grew the metal, it grew it in 3, but all of those are just old cases with one more dose. In 6 that grew an oxide or a nitride, it grew no metal, but nothing else either. For 7 precursors, its temperatures of decomposition were a mean 219 K from the published ones (42% of the absolute temperature; +162 K with its sign), or 120 K (23%; +40 K) if their carbon can become graphite, against 85 K for guessing their median. Many of the published ones are only upper bounds, and one is disputed. On the old cases, which are no test of the changes, it grew the metal in 19 of the 24 that did (RPBE in 4, and rev-vdW-DF2 in 2 if every adsorbate crowds every other), and wrongly in 3 of the 11 that didn't. It was off by 78 K (16%; +58 K) in 18 lowest reported temperatures of growth, against 47 K for guessing, and by 267 K (50%; +255 K) in 8 of decomposition, or 126 K (24%; +37 K) with graphite, against 86 K. Temperatures outside 50 to 650 °C count as those ends, and without graphite 9 of the 15 precursors didn't decompose below 650 °C. Most of the processes that grew the metal burn the ligands of Ru, Rh or Ir, and none confirms the model's growth from a chloride, or of a silicide or an aluminide. The model also missed our pass mark on published processes for Co, Cu, Ni, Pt, W and four nitrides, with no silicide or aluminide among them. They were listed beforehand, but the model was then changed after runs on closely related cycles, and a few weren't calculated. In rev-vdW-DF2 it grew the metal in 13 of 15 that did (7 if every adsorbate crowds every other, and 4 in RPBE), though two of those were only a Cu precursor's own decomposition. The count stayed at 13 until more of nitrogen's steps were added, which made it 14, but that came after these results had been seen, so the gain is no test. It grew the metal in just 2 of 12 more that had been set aside as poorer tests. It grew a conducting nitride in 2 of 10 that did, and only from 450 °C. Of 28 that gave an oxide, another nitride or nothing, it wrongly grew the conductor in 11 (4 with that crowding), and nothing in 14. With O₂ or O₃ as the only co-reactant, all 12 processes of Co, Cu, Ni and W really gave oxides, but it gave the metal in 7. It was off by a mean 122 K (23% of the absolute temperature; +89 K with its sign) in 11 lowest reported temperatures of growth, most of all on the nitrides, against 79 K for guessing their median. In 11 temperatures of decomposition, many only bounds and none on Cu or Ni, it was off by 264 K (51%; +264 K), or 135 K (26%; +84 K) with graphite, against 66 K. Those figures count as 650 °C the 2 that didn't grow below that, and the 7 that didn't decompose (1 with graphite)."], "members": [{"member": "Rh(C2H4)2(acac)", "note": "None up to 923 K in RPBE. Perhaps lower in rev-vdW-DF2, r²SCAN+rVV10 and optB88-vdW. The precursor's carbon has no sink in the model's main runs, so any that stays shuts the face, and limits the growth by assumption. A lack of deposition by the precursor alone, or a window's upper end, is therefore no sign that it's stable. Only bare C atoms and chains become graphite, so any other fragments can jam the face, and delay that by over 100 K.", "rev-vdW-DF2": 323.0, "r²SCAN+rVV10": 323.0, "optB88-vdW": 323.0}, {"member": "Rh(C2H4)2Cp", "note": "Perhaps lower in rev-vdW-DF2, r²SCAN+rVV10 and optB88-vdW. As the precursor lands, a ligand already lets go of much of its hold on the metal, so its binding includes that, and its first barriers aren't those of the whole molecule. Whether a search finds such a form is partly chance, and can make similar precursors' binding differ by over 2 eV. The precursor's carbon has no sink in the model's main runs, so any that stays shuts the face, and limits the growth by assumption. A lack of deposition by the precursor alone, or a window's upper end, is therefore no sign that it's stable. Only bare C atoms and chains become graphite, so any other fragments can jam the face, and delay that by over 100 K.", "rev-vdW-DF2": 323.0, "r²SCAN+rVV10": 323.0, "optB88-vdW": 323.0, "RPBE": 373.0}, {"member": "Rh(CH2CHCH2)(CO)2", "note": "Perhaps lower in rev-vdW-DF2, r²SCAN+rVV10, optB88-vdW and RPBE. The precursor's carbon has no sink in the model's main runs, so any that stays shuts the face, and limits the growth by assumption. A lack of deposition by the precursor alone, or a window's upper end, is therefore no sign that it's stable. Only bare C atoms and chains become graphite, so any other fragments can jam the face, and delay that by over 100 K. Near or below the simulated amounts of C*, DFT's layers rebuild the face or react, so their saturation is unsure, and a real face may go on reacting.", "rev-vdW-DF2": 323.0, "r²SCAN+rVV10": 323.0, "optB88-vdW": 323.0, "RPBE": 323.0}, {"member": "Rh(CH2CHCH2)3", "note": "Perhaps lower in rev-vdW-DF2, r²SCAN+rVV10, optB88-vdW and RPBE. As the precursor lands, a ligand already lets go of much of its hold on the metal, so its binding includes that, and its first barriers aren't those of the whole molecule. Whether a search finds such a form is partly chance, and can make similar precursors' binding differ by over 2 eV. The precursor's carbon has no sink in the model's main runs, so any that stays shuts the face, and limits the growth by assumption. A lack of deposition by the precursor alone, or a window's upper end, is therefore no sign that it's stable. In the other limit, if its carbon can also become graphite with no barrier, which may be too easy, the precursor alone first goes on depositing at 200 °C in rev-vdW-DF2. Only bare C atoms and chains become graphite, so any other fragments can jam the face, and delay that by over 100 K. Near or below the simulated amounts of C*, DFT's layers rebuild the face or react, so their saturation is unsure, and a real face may go on reacting.", "rev-vdW-DF2": 323.0, "r²SCAN+rVV10": 323.0, "optB88-vdW": 323.0, "RPBE": 323.0}, {"member": "Rh(CH2CHCHCH2)Cp", "note": "Perhaps lower in rev-vdW-DF2, r²SCAN+rVV10, optB88-vdW and RPBE. As the precursor lands, a ligand already lets go of much of its hold on the metal, so its binding includes that, and its first barriers aren't those of the whole molecule. Whether a search finds such a form is partly chance, and can make similar precursors' binding differ by over 2 eV. The precursor's carbon has no sink in the model's main runs, so any that stays shuts the face, and limits the growth by assumption. A lack of deposition by the precursor alone, or a window's upper end, is therefore no sign that it's stable. In the other limit, if its carbon can also become graphite with no barrier, which may be too easy, the precursor alone first goes on depositing at 275 °C in rev-vdW-DF2. Only bare C atoms and chains become graphite, so any other fragments can jam the face, and delay that by over 100 K. Near or below the simulated amounts of C*, DFT's layers rebuild the face or react, so their saturation is unsure, and a real face may go on reacting.", "rev-vdW-DF2": 323.0, "r²SCAN+rVV10": 323.0, "optB88-vdW": 323.0, "RPBE": 323.0}, {"member": "Rh(EtCp)(chd)", "note": "None up to 923 K in RPBE. Perhaps lower in rev-vdW-DF2, r²SCAN+rVV10 and optB88-vdW. The precursor's carbon has no sink in the model's main runs, so any that stays shuts the face, and limits the growth by assumption. A lack of deposition by the precursor alone, or a window's upper end, is therefore no sign that it's stable. In the other limit, if its carbon can also become graphite with no barrier, which may be too easy, the precursor alone first goes on depositing at 275 °C in rev-vdW-DF2. Only bare C atoms and chains become graphite, so any other fragments can jam the face, and delay that by over 100 K.", "rev-vdW-DF2": 323.0, "r²SCAN+rVV10": 323.0, "optB88-vdW": 323.0}, {"member": "Rh(EtCp)(cod)", "note": "Perhaps lower in rev-vdW-DF2, r²SCAN+rVV10 and optB88-vdW. The precursor's carbon has no sink in the model's main runs, so any that stays shuts the face, and limits the growth by assumption. A lack of deposition by the precursor alone, or a window's upper end, is therefore no sign that it's stable. In the other limit, if its carbon can also become graphite with no barrier, which may be too easy, the precursor alone first goes on depositing at 275 °C in rev-vdW-DF2. Only bare C atoms and chains become graphite, so any other fragments can jam the face, and delay that by over 100 K.", "rev-vdW-DF2": 323.0, "r²SCAN+rVV10": 323.0, "optB88-vdW": 323.0, "RPBE": 873.0}, {"member": "Rh(MeCp)(chd)", "note": "None up to 923 K in RPBE. Perhaps lower in rev-vdW-DF2, r²SCAN+rVV10 and optB88-vdW. The precursor's carbon has no sink in the model's main runs, so any that stays shuts the face, and limits the growth by assumption. A lack of deposition by the precursor alone, or a window's upper end, is therefore no sign that it's stable. In the other limit, if its carbon can also become graphite with no barrier, which may be too easy, the precursor alone first goes on depositing at 275 °C in rev-vdW-DF2. Only bare C atoms and chains become graphite, so any other fragments can jam the face, and delay that by over 100 K.", "rev-vdW-DF2": 323.0, "r²SCAN+rVV10": 323.0, "optB88-vdW": 323.0}, {"member": "Rh(acac)(CO)2", "note": "Perhaps lower in rev-vdW-DF2, r²SCAN+rVV10, optB88-vdW and RPBE. The precursor's carbon has no sink in the model's main runs, so any that stays shuts the face, and limits the growth by assumption. A lack of deposition by the precursor alone, or a window's upper end, is therefore no sign that it's stable. In the other limit, if its carbon can also become graphite with no barrier, which may be too easy, the precursor alone first goes on depositing at 125 °C in rev-vdW-DF2. Only bare C atoms and chains become graphite, so any other fragments can jam the face, and delay that by over 100 K. Near or below the simulated amounts of C*, DFT's layers rebuild the face or react, so their saturation is unsure, and a real face may go on reacting.", "rev-vdW-DF2": 323.0, "r²SCAN+rVV10": 323.0, "optB88-vdW": 323.0, "RPBE": 323.0}, {"member": "Rh(acac)(cod)", "note": "None up to 923 K in RPBE. Perhaps lower in rev-vdW-DF2, r²SCAN+rVV10 and optB88-vdW. The precursor's carbon has no sink in the model's main runs, so any that stays shuts the face, and limits the growth by assumption. A lack of deposition by the precursor alone, or a window's upper end, is therefore no sign that it's stable. In the other limit, if its carbon can also become graphite with no barrier, which may be too easy, the precursor alone first goes on depositing at 275 °C in rev-vdW-DF2. Only bare C atoms and chains become graphite, so any other fragments can jam the face, and delay that by over 100 K.", "rev-vdW-DF2": 323.0, "r²SCAN+rVV10": 323.0, "optB88-vdW": 323.0}, {"member": "Rh(acac)3", "note": "None up to 923 K in RPBE. Perhaps lower in rev-vdW-DF2, r²SCAN+rVV10 and optB88-vdW. The precursor's carbon has no sink in the model's main runs, so any that stays shuts the face, and limits the growth by assumption. A lack of deposition by the precursor alone, or a window's upper end, is therefore no sign that it's stable. Only bare C atoms and chains become graphite, so any other fragments can jam the face, and delay that by over 100 K.", "rev-vdW-DF2": 323.0, "r²SCAN+rVV10": 323.0, "optB88-vdW": 323.0}, {"member": "Rh(cod)Cp", "note": "None up to 923 K in RPBE. Perhaps lower in rev-vdW-DF2, r²SCAN+rVV10 and optB88-vdW. The precursor's carbon has no sink in the model's main runs, so any that stays shuts the face, and limits the growth by assumption. A lack of deposition by the precursor alone, or a window's upper end, is therefore no sign that it's stable. In the other limit, if its carbon can also become graphite with no barrier, which may be too easy, the precursor alone first goes on depositing at 275 °C in rev-vdW-DF2. Only bare C atoms and chains become graphite, so any other fragments can jam the face, and delay that by over 100 K.", "rev-vdW-DF2": 323.0, "r²SCAN+rVV10": 323.0, "optB88-vdW": 323.0}, {"member": "Rh(hfac)(CO)2", "note": "Perhaps lower in rev-vdW-DF2, r²SCAN+rVV10, optB88-vdW and RPBE. The precursor's carbon has no sink in the model's main runs, so any that stays shuts the face, and limits the growth by assumption. A lack of deposition by the precursor alone, or a window's upper end, is therefore no sign that it's stable. In the other limit, if its carbon can also become graphite with no barrier, which may be too easy, the precursor alone still stops up to 650 °C in rev-vdW-DF2. Other residues, or fragments that don't reach bare C, can still shut the face, so that is no sign of stability either.", "rev-vdW-DF2": 323.0, "r²SCAN+rVV10": 323.0, "optB88-vdW": 323.0, "RPBE": 323.0}, {"member": "RhCp(CO)2", "note": "Perhaps lower in rev-vdW-DF2 and RPBE. As the precursor lands, a ligand already lets go of much of its hold on the metal, so its binding includes that, and its first barriers aren't those of the whole molecule. Whether a search finds such a form is partly chance, and can make similar precursors' binding differ by over 2 eV. The precursor's carbon has no sink in the model's main runs, so any that stays shuts the face, and limits the growth by assumption. A lack of deposition by the precursor alone, or a window's upper end, is therefore no sign that it's stable. Only bare C atoms and chains become graphite, so any other fragments can jam the face, and delay that by over 100 K.", "rev-vdW-DF2": 323.0, "r²SCAN+rVV10": 348.0, "optB88-vdW": 348.0, "RPBE": 323.0}, {"member": "[RhCl(CO)2]2", "note": "None up to 923 K in rev-vdW-DF2, r²SCAN+rVV10, optB88-vdW and RPBE. Its outcome depends on steps whose tops weren't found. The precursor's carbon has no sink in the model's main runs, so any that stays shuts the face, and limits the growth by assumption. A lack of deposition by the precursor alone, or a window's upper end, is therefore no sign that it's stable. In the other limit, if its carbon can also become graphite with no barrier, which may be too easy, the precursor alone first goes on depositing at 200 °C in rev-vdW-DF2. Only bare C atoms and chains become graphite, so any other fragments can jam the face, and delay that by over 100 K. RhCl3 (which is assumed to be as volatile as RhI3) leaves as fast as its vapour pressure in the model allows at 475 to 575 °C in rev-vdW-DF2; 550 to 650 °C in r²SCAN+rVV10; 525 to 650 °C in optB88-vdW. That rate is an upper bound, and the pressure can be several powers of ten off, so any etching, onset or end of growth there is unsure."}], "agreement": {"margin": 25.0, "all methods but RPBE": {"on_each_member's_sign": {"agree": 14, "disagree": 0}, "on_each_pair's_order": {"agree": 0, "disagree": 0, "too_close_to_tell": 91}}, "all methods": {"on_each_member's_sign": {"agree": 14, "disagree": 0}, "on_each_pair's_order": {"agree": 0, "disagree": 0, "too_close_to_tell": 91}}, "r²SCAN+rVV10 against rev-vdW-DF2": {"on_each_member's_sign": {"agree": 14, "disagree": 0}, "on_each_pair's_order": {"agree": 0, "disagree": 0, "too_close_to_tell": 91}, "mean_difference": 1.79, "mean_absolute_difference_as_percent_of_the_mean_size": 0.6, "mean_absolute_difference_in_changes_between_members_as_percent_of_their_mean_size": null}, "optB88-vdW against rev-vdW-DF2": {"on_each_member's_sign": {"agree": 14, "disagree": 0}, "on_each_pair's_order": {"agree": 0, "disagree": 0, "too_close_to_tell": 91}, "mean_difference": 1.79, "mean_absolute_difference_as_percent_of_the_mean_size": 0.6, "mean_absolute_difference_in_changes_between_members_as_percent_of_their_mean_size": null}, "RPBE against rev-vdW-DF2": {"on_each_member's_sign": {"agree": 8, "disagree": 0}, "on_each_pair's_order": {"agree": 0, "disagree": 0, "too_close_to_tell": 28}, "mean_difference": 75.0, "mean_absolute_difference_as_percent_of_the_mean_size": 23.2, "mean_absolute_difference_in_changes_between_members_as_percent_of_their_mean_size": null}}}, {"quantity": "the lowest temperature at which the precursor by itself goes on depositing if its carbon can also become graphite with no barrier, in K", "methods_and_checks": ["Our own mean-field simulations of thermal ALD on one face of the film, every 25 °C from 50 to 650 °C, with rate constants from plane-wave DFT: rev-vdW-DF2's structures and vibrations, and each functional's single points. Doses are 10 Pa of the precursor for 2 s and 100 Pa of each co-reactant for 10 s. optB88-vdW is close kin to rev-vdW-DF2, and RPBE has no dispersion, which can give a molecule a false barrier to landing. The model has only the film's own surface and buries free carbon only where a quantity says so, so it can miss the decomposition that ends a real window. It assumes that by-products never return, so that an uphill cycle can run, that a dose of Si or B limits itself, and that just one layer of a compound film can react in a cycle, and mixes freely. It also assumes that H and a co-reactant's own species don't crowd the precursor's, though in DFT's layers they do. Many windows rest on that, so a note gives rev-vdW-DF2's value with shared crowding where it differs. Each cycle has its own list of steps, whose choice can change a carbon-bearing precursor's growth hundreds of times, and decide whether there is any. A full layer can jam, since a step's products need their whole size in it, which can give a false lack of growth. Growth can be very sensitive to those sizes: making one residue 7% smaller cut one cycle's a hundredfold, and giving fragments that differ only in H their own sizes, in place of one, moved some onsets by over 200 K, in several functionals alike. Growth counts as the film's where it's near its composition, the precursor doesn't go on depositing with its residues, and no one foreign solid stays favoured, with over one atom a nm² of its foreign elements on the face, through all the doses (in unlimited growth, the precursor's) of the last cycle, or of most of the last ones where they swing. One usually is after some dose, so a real film may be impure. Growth doesn't count as self-limited where a longer dose of the precursor, or of a co-reactant with Al or Zn, was found to raise the deposit steeply, to several layers. All four functionals put every checked deposition from a halide, a carbonyl or RuO4 too far uphill, by about half of its enthalpy's mean size, so a lack of growth, or etching, may be false even where they agree. This model missed our pass mark against published processes (70% of each outcome right, and temperatures within 50 K, better than guessing their median and 75% in order). So did an earlier version, whose cases guided its changes. It ran at its own doses, on flat faces, and is fitted to no case, but wasn't built blind to any. Growth counted, self-limited or not, at any temperature that the paper tried, unless one foreign solid stayed favoured. The figures are rev-vdW-DF2's. Its new cases are too few for a pass. Of 6 processes that grew the metal, it grew it in 3, but all of those are just old cases with one more dose. In 6 that grew an oxide or a nitride, it grew no metal, but nothing else either. For 7 precursors, its temperatures of decomposition were a mean 219 K from the published ones (42% of the absolute temperature; +162 K with its sign), or 120 K (23%; +40 K) if their carbon can become graphite, against 85 K for guessing their median. Many of the published ones are only upper bounds, and one is disputed. On the old cases, which are no test of the changes, it grew the metal in 19 of the 24 that did (RPBE in 4, and rev-vdW-DF2 in 2 if every adsorbate crowds every other), and wrongly in 3 of the 11 that didn't. It was off by 78 K (16%; +58 K) in 18 lowest reported temperatures of growth, against 47 K for guessing, and by 267 K (50%; +255 K) in 8 of decomposition, or 126 K (24%; +37 K) with graphite, against 86 K. Temperatures outside 50 to 650 °C count as those ends, and without graphite 9 of the 15 precursors didn't decompose below 650 °C. Most of the processes that grew the metal burn the ligands of Ru, Rh or Ir, and none confirms the model's growth from a chloride, or of a silicide or an aluminide. The model also missed our pass mark on published processes for Co, Cu, Ni, Pt, W and four nitrides, with no silicide or aluminide among them. They were listed beforehand, but the model was then changed after runs on closely related cycles, and a few weren't calculated. In rev-vdW-DF2 it grew the metal in 13 of 15 that did (7 if every adsorbate crowds every other, and 4 in RPBE), though two of those were only a Cu precursor's own decomposition. The count stayed at 13 until more of nitrogen's steps were added, which made it 14, but that came after these results had been seen, so the gain is no test. It grew the metal in just 2 of 12 more that had been set aside as poorer tests. It grew a conducting nitride in 2 of 10 that did, and only from 450 °C. Of 28 that gave an oxide, another nitride or nothing, it wrongly grew the conductor in 11 (4 with that crowding), and nothing in 14. With O₂ or O₃ as the only co-reactant, all 12 processes of Co, Cu, Ni and W really gave oxides, but it gave the metal in 7. It was off by a mean 122 K (23% of the absolute temperature; +89 K with its sign) in 11 lowest reported temperatures of growth, most of all on the nitrides, against 79 K for guessing their median. In 11 temperatures of decomposition, many only bounds and none on Cu or Ni, it was off by 264 K (51%; +264 K), or 135 K (26%; +84 K) with graphite, against 66 K. Those figures count as 650 °C the 2 that didn't grow below that, and the 7 that didn't decompose (1 with graphite)."], "members": [{"member": "Rh(C2H4)2(acac)", "note": "No temperature can be given in RPBE. The precursor's carbon has no sink in the model's main runs, so any that stays shuts the face, and limits the growth by assumption. A lack of deposition by the precursor alone, or a window's upper end, is therefore no sign that it's stable. Only bare C atoms and chains become graphite, so any other fragments can jam the face, and delay that by over 100 K.", "rev-vdW-DF2": 448.0, "r²SCAN+rVV10": 473.0, "optB88-vdW": 423.0}, {"member": "Rh(C2H4)2Cp", "note": "With shared crowding, 473 K. As the precursor lands, a ligand already lets go of much of its hold on the metal, so its binding includes that, and its first barriers aren't those of the whole molecule. Whether a search finds such a form is partly chance, and can make similar precursors' binding differ by over 2 eV. The precursor's carbon has no sink in the model's main runs, so any that stays shuts the face, and limits the growth by assumption. A lack of deposition by the precursor alone, or a window's upper end, is therefore no sign that it's stable. Only bare C atoms and chains become graphite, so any other fragments can jam the face, and delay that by over 100 K.", "rev-vdW-DF2": 498.0, "r²SCAN+rVV10": 523.0, "optB88-vdW": 448.0, "RPBE": 473.0}, {"member": "Rh(CH2CHCH2)(CO)2", "note": "With shared crowding, 498 K. The precursor's carbon has no sink in the model's main runs, so any that stays shuts the face, and limits the growth by assumption. A lack of deposition by the precursor alone, or a window's upper end, is therefore no sign that it's stable. Only bare C atoms and chains become graphite, so any other fragments can jam the face, and delay that by over 100 K. Near or below the simulated amounts of C*, DFT's layers rebuild the face or react, so their saturation is unsure, and a real face may go on reacting.", "rev-vdW-DF2": 448.0, "r²SCAN+rVV10": 448.0, "optB88-vdW": 448.0, "RPBE": 473.0}, {"member": "Rh(CH2CHCH2)3", "note": "With shared crowding, 498 K. As the precursor lands, a ligand already lets go of much of its hold on the metal, so its binding includes that, and its first barriers aren't those of the whole molecule. Whether a search finds such a form is partly chance, and can make similar precursors' binding differ by over 2 eV. The precursor's carbon has no sink in the model's main runs, so any that stays shuts the face, and limits the growth by assumption. A lack of deposition by the precursor alone, or a window's upper end, is therefore no sign that it's stable. In the other limit, if its carbon can also become graphite with no barrier, which may be too easy, the precursor alone first goes on depositing at 200 °C in rev-vdW-DF2. Only bare C atoms and chains become graphite, so any other fragments can jam the face, and delay that by over 100 K. Near or below the simulated amounts of C*, DFT's layers rebuild the face or react, so their saturation is unsure, and a real face may go on reacting.", "rev-vdW-DF2": 473.0, "r²SCAN+rVV10": 473.0, "optB88-vdW": 473.0, "RPBE": 473.0}, {"member": "Rh(CH2CHCHCH2)Cp", "note": "As the precursor lands, a ligand already lets go of much of its hold on the metal, so its binding includes that, and its first barriers aren't those of the whole molecule. Whether a search finds such a form is partly chance, and can make similar precursors' binding differ by over 2 eV. The precursor's carbon has no sink in the model's main runs, so any that stays shuts the face, and limits the growth by assumption. A lack of deposition by the precursor alone, or a window's upper end, is therefore no sign that it's stable. In the other limit, if its carbon can also become graphite with no barrier, which may be too easy, the precursor alone first goes on depositing at 275 °C in rev-vdW-DF2. Only bare C atoms and chains become graphite, so any other fragments can jam the face, and delay that by over 100 K. Near or below the simulated amounts of C*, DFT's layers rebuild the face or react, so their saturation is unsure, and a real face may go on reacting.", "rev-vdW-DF2": 548.0, "r²SCAN+rVV10": 623.0, "optB88-vdW": 473.0, "RPBE": 473.0}, {"member": "Rh(EtCp)(chd)", "note": "No temperature can be given in RPBE. With shared crowding, 573 K. The precursor's carbon has no sink in the model's main runs, so any that stays shuts the face, and limits the growth by assumption. A lack of deposition by the precursor alone, or a window's upper end, is therefore no sign that it's stable. In the other limit, if its carbon can also become graphite with no barrier, which may be too easy, the precursor alone first goes on depositing at 275 °C in rev-vdW-DF2. Only bare C atoms and chains become graphite, so any other fragments can jam the face, and delay that by over 100 K.", "rev-vdW-DF2": 548.0, "r²SCAN+rVV10": 598.0, "optB88-vdW": 548.0}, {"member": "Rh(EtCp)(cod)", "note": "No temperature can be given in RPBE. With shared crowding, 573 K. The precursor's carbon has no sink in the model's main runs, so any that stays shuts the face, and limits the growth by assumption. A lack of deposition by the precursor alone, or a window's upper end, is therefore no sign that it's stable. In the other limit, if its carbon can also become graphite with no barrier, which may be too easy, the precursor alone first goes on depositing at 275 °C in rev-vdW-DF2. Only bare C atoms and chains become graphite, so any other fragments can jam the face, and delay that by over 100 K.", "rev-vdW-DF2": 548.0, "r²SCAN+rVV10": 598.0, "optB88-vdW": 548.0}, {"member": "Rh(MeCp)(chd)", "note": "No temperature can be given in RPBE. The precursor's carbon has no sink in the model's main runs, so any that stays shuts the face, and limits the growth by assumption. A lack of deposition by the precursor alone, or a window's upper end, is therefore no sign that it's stable. In the other limit, if its carbon can also become graphite with no barrier, which may be too easy, the precursor alone first goes on depositing at 275 °C in rev-vdW-DF2. Only bare C atoms and chains become graphite, so any other fragments can jam the face, and delay that by over 100 K.", "rev-vdW-DF2": 548.0, "r²SCAN+rVV10": 573.0, "optB88-vdW": 548.0}, {"member": "Rh(acac)(CO)2", "note": "The precursor's carbon has no sink in the model's main runs, so any that stays shuts the face, and limits the growth by assumption. A lack of deposition by the precursor alone, or a window's upper end, is therefore no sign that it's stable. In the other limit, if its carbon can also become graphite with no barrier, which may be too easy, the precursor alone first goes on depositing at 125 °C in rev-vdW-DF2. Only bare C atoms and chains become graphite, so any other fragments can jam the face, and delay that by over 100 K. Near or below the simulated amounts of C*, DFT's layers rebuild the face or react, so their saturation is unsure, and a real face may go on reacting.", "rev-vdW-DF2": 398.0, "r²SCAN+rVV10": 448.0, "optB88-vdW": 448.0, "RPBE": 398.0}, {"member": "Rh(acac)(cod)", "note": "No temperature can be given in RPBE. The precursor's carbon has no sink in the model's main runs, so any that stays shuts the face, and limits the growth by assumption. A lack of deposition by the precursor alone, or a window's upper end, is therefore no sign that it's stable. In the other limit, if its carbon can also become graphite with no barrier, which may be too easy, the precursor alone first goes on depositing at 275 °C in rev-vdW-DF2. Only bare C atoms and chains become graphite, so any other fragments can jam the face, and delay that by over 100 K.", "rev-vdW-DF2": 548.0, "r²SCAN+rVV10": 598.0, "optB88-vdW": 548.0}, {"member": "Rh(acac)3", "note": "No temperature can be given in RPBE. The precursor's carbon has no sink in the model's main runs, so any that stays shuts the face, and limits the growth by assumption. A lack of deposition by the precursor alone, or a window's upper end, is therefore no sign that it's stable. Only bare C atoms and chains become graphite, so any other fragments can jam the face, and delay that by over 100 K.", "rev-vdW-DF2": 498.0, "r²SCAN+rVV10": 523.0, "optB88-vdW": 473.0}, {"member": "Rh(cod)Cp", "note": "No temperature can be given in RPBE. The precursor's carbon has no sink in the model's main runs, so any that stays shuts the face, and limits the growth by assumption. A lack of deposition by the precursor alone, or a window's upper end, is therefore no sign that it's stable. In the other limit, if its carbon can also become graphite with no barrier, which may be too easy, the precursor alone first goes on depositing at 275 °C in rev-vdW-DF2. Only bare C atoms and chains become graphite, so any other fragments can jam the face, and delay that by over 100 K.", "rev-vdW-DF2": 548.0, "r²SCAN+rVV10": 598.0, "optB88-vdW": 573.0}, {"member": "Rh(hfac)(CO)2", "note": "No temperature can be given in rev-vdW-DF2, r²SCAN+rVV10, optB88-vdW and RPBE. The precursor's carbon has no sink in the model's main runs, so any that stays shuts the face, and limits the growth by assumption. A lack of deposition by the precursor alone, or a window's upper end, is therefore no sign that it's stable. In the other limit, if its carbon can also become graphite with no barrier, which may be too easy, the precursor alone still stops up to 650 °C in rev-vdW-DF2. Other residues, or fragments that don't reach bare C, can still shut the face, so that is no sign of stability either."}, {"member": "RhCp(CO)2", "note": "As the precursor lands, a ligand already lets go of much of its hold on the metal, so its binding includes that, and its first barriers aren't those of the whole molecule. Whether a search finds such a form is partly chance, and can make similar precursors' binding differ by over 2 eV. The precursor's carbon has no sink in the model's main runs, so any that stays shuts the face, and limits the growth by assumption. A lack of deposition by the precursor alone, or a window's upper end, is therefore no sign that it's stable. Only bare C atoms and chains become graphite, so any other fragments can jam the face, and delay that by over 100 K.", "rev-vdW-DF2": 523.0, "r²SCAN+rVV10": 548.0, "optB88-vdW": 498.0, "RPBE": 498.0}, {"member": "[RhCl(CO)2]2", "note": "Its outcome depends on steps whose tops weren't found. The precursor's carbon has no sink in the model's main runs, so any that stays shuts the face, and limits the growth by assumption. A lack of deposition by the precursor alone, or a window's upper end, is therefore no sign that it's stable. In the other limit, if its carbon can also become graphite with no barrier, which may be too easy, the precursor alone first goes on depositing at 200 °C in rev-vdW-DF2. Only bare C atoms and chains become graphite, so any other fragments can jam the face, and delay that by over 100 K. RhCl3 (which is assumed to be as volatile as RhI3) leaves as fast as its vapour pressure in the model allows at 475 to 575 °C in rev-vdW-DF2; 550 to 650 °C in r²SCAN+rVV10; 525 to 650 °C in optB88-vdW. That rate is an upper bound, and the pressure can be several powers of ten off, so any etching, onset or end of growth there is unsure.", "rev-vdW-DF2": 473.0, "r²SCAN+rVV10": 548.0, "optB88-vdW": 473.0, "RPBE": 448.0}], "agreement": {"margin": 25.0, "all methods but RPBE": {"on_each_member's_sign": {"agree": 14, "disagree": 0}, "on_each_pair's_order": {"agree": 39, "disagree": 1, "too_close_to_tell": 51}}, "all methods": {"on_each_member's_sign": {"agree": 14, "disagree": 0}, "on_each_pair's_order": {"agree": 38, "disagree": 1, "too_close_to_tell": 52}}, "r²SCAN+rVV10 against rev-vdW-DF2": {"on_each_member's_sign": {"agree": 14, "disagree": 0}, "on_each_pair's_order": {"agree": 52, "disagree": 0, "too_close_to_tell": 39}, "mean_difference": 37.5, "mean_absolute_difference_as_percent_of_the_mean_size": 7.4, "mean_absolute_difference_in_changes_between_members_as_percent_of_their_mean_size": 48.3}, "optB88-vdW against rev-vdW-DF2": {"on_each_member's_sign": {"agree": 14, "disagree": 0}, "on_each_pair's_order": {"agree": 40, "disagree": 0, "too_close_to_tell": 51}, "mean_difference": -8.93, "mean_absolute_difference_as_percent_of_the_mean_size": 3.9, "mean_absolute_difference_in_changes_between_members_as_percent_of_their_mean_size": 59.2}, "RPBE against rev-vdW-DF2": {"on_each_member's_sign": {"agree": 7, "disagree": 0}, "on_each_pair's_order": {"agree": 7, "disagree": 0, "too_close_to_tell": 14}, "mean_difference": -17.9, "mean_absolute_difference_as_percent_of_the_mean_size": 5.2, "mean_absolute_difference_in_changes_between_members_as_percent_of_their_mean_size": 60.0}}}, {"quantity": "the width of the film's window of self-limited growth up to 400 °C, in K (25 for each temperature in it)", "methods_and_checks": ["Our own mean-field simulations of thermal ALD on one face of the film, every 25 °C from 50 to 650 °C, with rate constants from plane-wave DFT: rev-vdW-DF2's structures and vibrations, and each functional's single points. Doses are 10 Pa of the precursor for 2 s and 100 Pa of each co-reactant for 10 s. optB88-vdW is close kin to rev-vdW-DF2, and RPBE has no dispersion, which can give a molecule a false barrier to landing. The model has only the film's own surface and buries free carbon only where a quantity says so, so it can miss the decomposition that ends a real window. It assumes that by-products never return, so that an uphill cycle can run, that a dose of Si or B limits itself, and that just one layer of a compound film can react in a cycle, and mixes freely. It also assumes that H and a co-reactant's own species don't crowd the precursor's, though in DFT's layers they do. Many windows rest on that, so a note gives rev-vdW-DF2's value with shared crowding where it differs. Each cycle has its own list of steps, whose choice can change a carbon-bearing precursor's growth hundreds of times, and decide whether there is any. A full layer can jam, since a step's products need their whole size in it, which can give a false lack of growth. Growth can be very sensitive to those sizes: making one residue 7% smaller cut one cycle's a hundredfold, and giving fragments that differ only in H their own sizes, in place of one, moved some onsets by over 200 K, in several functionals alike. Growth counts as the film's where it's near its composition, the precursor doesn't go on depositing with its residues, and no one foreign solid stays favoured, with over one atom a nm² of its foreign elements on the face, through all the doses (in unlimited growth, the precursor's) of the last cycle, or of most of the last ones where they swing. One usually is after some dose, so a real film may be impure. Growth doesn't count as self-limited where a longer dose of the precursor, or of a co-reactant with Al or Zn, was found to raise the deposit steeply, to several layers. All four functionals put every checked deposition from a halide, a carbonyl or RuO4 too far uphill, by about half of its enthalpy's mean size, so a lack of growth, or etching, may be false even where they agree. This model missed our pass mark against published processes (70% of each outcome right, and temperatures within 50 K, better than guessing their median and 75% in order). So did an earlier version, whose cases guided its changes. It ran at its own doses, on flat faces, and is fitted to no case, but wasn't built blind to any. Growth counted, self-limited or not, at any temperature that the paper tried, unless one foreign solid stayed favoured. The figures are rev-vdW-DF2's. Its new cases are too few for a pass. Of 6 processes that grew the metal, it grew it in 3, but all of those are just old cases with one more dose. In 6 that grew an oxide or a nitride, it grew no metal, but nothing else either. For 7 precursors, its temperatures of decomposition were a mean 219 K from the published ones (42% of the absolute temperature; +162 K with its sign), or 120 K (23%; +40 K) if their carbon can become graphite, against 85 K for guessing their median. Many of the published ones are only upper bounds, and one is disputed. On the old cases, which are no test of the changes, it grew the metal in 19 of the 24 that did (RPBE in 4, and rev-vdW-DF2 in 2 if every adsorbate crowds every other), and wrongly in 3 of the 11 that didn't. It was off by 78 K (16%; +58 K) in 18 lowest reported temperatures of growth, against 47 K for guessing, and by 267 K (50%; +255 K) in 8 of decomposition, or 126 K (24%; +37 K) with graphite, against 86 K. Temperatures outside 50 to 650 °C count as those ends, and without graphite 9 of the 15 precursors didn't decompose below 650 °C. Most of the processes that grew the metal burn the ligands of Ru, Rh or Ir, and none confirms the model's growth from a chloride, or of a silicide or an aluminide. The model also missed our pass mark on published processes for Co, Cu, Ni, Pt, W and four nitrides, with no silicide or aluminide among them. They were listed beforehand, but the model was then changed after runs on closely related cycles, and a few weren't calculated. In rev-vdW-DF2 it grew the metal in 13 of 15 that did (7 if every adsorbate crowds every other, and 4 in RPBE), though two of those were only a Cu precursor's own decomposition. The count stayed at 13 until more of nitrogen's steps were added, which made it 14, but that came after these results had been seen, so the gain is no test. It grew the metal in just 2 of 12 more that had been set aside as poorer tests. It grew a conducting nitride in 2 of 10 that did, and only from 450 °C. Of 28 that gave an oxide, another nitride or nothing, it wrongly grew the conductor in 11 (4 with that crowding), and nothing in 14. With O₂ or O₃ as the only co-reactant, all 12 processes of Co, Cu, Ni and W really gave oxides, but it gave the metal in 7. It was off by a mean 122 K (23% of the absolute temperature; +89 K with its sign) in 11 lowest reported temperatures of growth, most of all on the nitrides, against 79 K for guessing their median. In 11 temperatures of decomposition, many only bounds and none on Cu or Ni, it was off by 264 K (51%; +264 K), or 135 K (26%; +84 K) with graphite, against 66 K. Those figures count as 650 °C the 2 that didn't grow below that, and the 7 that didn't decompose (1 with graphite)."], "members": [{"member": "Rh(C2H4)2(acac)", "note": "With shared crowding, 0 K. The precursor's own deposition leaves 0 K of rev-vdW-DF2's window if its carbon can also become graphite with no barrier. At 400 °C rev-vdW-DF2 favours solid C after Rh(C2H4)2(acac), by 0.66 eV an atom. The model keeps such atoms on top, for another dose to remove, so a real film may be less pure, or that solid. The precursor's carbon has no sink in the model's main runs, so any that stays shuts the face, and limits the growth by assumption. A lack of deposition by the precursor alone, or a window's upper end, is therefore no sign that it's stable. Only bare C atoms and chains become graphite, so any other fragments can jam the face, and delay that by over 100 K.", "r²SCAN+rVV10": 0.0, "optB88-vdW": 0.0, "RPBE": 0.0}, {"member": "Rh(C2H4)2Cp", "note": "As the precursor lands, a ligand already lets go of much of its hold on the metal, so its binding includes that, and its first barriers aren't those of the whole molecule. Whether a search finds such a form is partly chance, and can make similar precursors' binding differ by over 2 eV. The precursor's carbon has no sink in the model's main runs, so any that stays shuts the face, and limits the growth by assumption. A lack of deposition by the precursor alone, or a window's upper end, is therefore no sign that it's stable. Only bare C atoms and chains become graphite, so any other fragments can jam the face, and delay that by over 100 K.", "rev-vdW-DF2": 0.0, "r²SCAN+rVV10": 0.0, "optB88-vdW": 0.0, "RPBE": 0.0}, {"member": "Rh(CH2CHCH2)(CO)2", "note": "The precursor's carbon has no sink in the model's main runs, so any that stays shuts the face, and limits the growth by assumption. A lack of deposition by the precursor alone, or a window's upper end, is therefore no sign that it's stable. Only bare C atoms and chains become graphite, so any other fragments can jam the face, and delay that by over 100 K. Near or below the simulated amounts of C*, DFT's layers rebuild the face or react, so their saturation is unsure, and a real face may go on reacting.", "rev-vdW-DF2": 0.0, "r²SCAN+rVV10": 0.0, "optB88-vdW": 0.0, "RPBE": 0.0}, {"member": "Rh(CH2CHCH2)3", "note": "As the precursor lands, a ligand already lets go of much of its hold on the metal, so its binding includes that, and its first barriers aren't those of the whole molecule. Whether a search finds such a form is partly chance, and can make similar precursors' binding differ by over 2 eV. The precursor's carbon has no sink in the model's main runs, so any that stays shuts the face, and limits the growth by assumption. A lack of deposition by the precursor alone, or a window's upper end, is therefore no sign that it's stable. In the other limit, if its carbon can also become graphite with no barrier, which may be too easy, the precursor alone first goes on depositing at 200 °C in rev-vdW-DF2. Only bare C atoms and chains become graphite, so any other fragments can jam the face, and delay that by over 100 K. Near or below the simulated amounts of C*, DFT's layers rebuild the face or react, so their saturation is unsure, and a real face may go on reacting.", "rev-vdW-DF2": 0.0, "r²SCAN+rVV10": 0.0, "optB88-vdW": 0.0, "RPBE": 0.0}, {"member": "Rh(CH2CHCHCH2)Cp", "note": "As the precursor lands, a ligand already lets go of much of its hold on the metal, so its binding includes that, and its first barriers aren't those of the whole molecule. Whether a search finds such a form is partly chance, and can make similar precursors' binding differ by over 2 eV. The precursor's carbon has no sink in the model's main runs, so any that stays shuts the face, and limits the growth by assumption. A lack of deposition by the precursor alone, or a window's upper end, is therefore no sign that it's stable. In the other limit, if its carbon can also become graphite with no barrier, which may be too easy, the precursor alone first goes on depositing at 275 °C in rev-vdW-DF2. Only bare C atoms and chains become graphite, so any other fragments can jam the face, and delay that by over 100 K. Near or below the simulated amounts of C*, DFT's layers rebuild the face or react, so their saturation is unsure, and a real face may go on reacting.", "rev-vdW-DF2": 0.0, "r²SCAN+rVV10": 0.0, "optB88-vdW": 0.0, "RPBE": 0.0}, {"member": "Rh(EtCp)(chd)", "note": "With shared crowding, 0 K. The precursor's own deposition leaves 0 K of rev-vdW-DF2's window if its carbon can also become graphite with no barrier. At 400 °C, in most or all of the last cycles, rev-vdW-DF2 favours solid C after Rh(EtCp)(chd), by 0.67 eV an atom. The model keeps such atoms on top, for another dose to remove, so a real film may be less pure, or that solid. The precursor's carbon has no sink in the model's main runs, so any that stays shuts the face, and limits the growth by assumption. A lack of deposition by the precursor alone, or a window's upper end, is therefore no sign that it's stable. In the other limit, if its carbon can also become graphite with no barrier, which may be too easy, the precursor alone first goes on depositing at 275 °C in rev-vdW-DF2. Only bare C atoms and chains become graphite, so any other fragments can jam the face, and delay that by over 100 K. At 400 °C in rev-vdW-DF2; 425 °C in optB88-vdW the cycles don't settle, but swing, and their mean is given. Such swings need the model's uniform layer, and may not be real.", "rev-vdW-DF2": 25.0, "r²SCAN+rVV10": 0.0, "optB88-vdW": 0.0, "RPBE": 0.0}, {"member": "Rh(EtCp)(cod)", "note": "The precursor's carbon has no sink in the model's main runs, so any that stays shuts the face, and limits the growth by assumption. A lack of deposition by the precursor alone, or a window's upper end, is therefore no sign that it's stable. In the other limit, if its carbon can also become graphite with no barrier, which may be too easy, the precursor alone first goes on depositing at 275 °C in rev-vdW-DF2. Only bare C atoms and chains become graphite, so any other fragments can jam the face, and delay that by over 100 K. Such swings need the model's uniform layer, and may not be real.", "rev-vdW-DF2": 0.0, "r²SCAN+rVV10": 0.0, "optB88-vdW": 0.0, "RPBE": 0.0}, {"member": "Rh(MeCp)(chd)", "note": "With shared crowding, 0 K. The precursor's own deposition leaves 0 K of rev-vdW-DF2's window if its carbon can also become graphite with no barrier. At 400 °C, in most or all of the last cycles, rev-vdW-DF2 favours solid C after Rh(MeCp)(chd), by 0.65 eV an atom. The model keeps such atoms on top, for another dose to remove, so a real film may be less pure, or that solid. The precursor's carbon has no sink in the model's main runs, so any that stays shuts the face, and limits the growth by assumption. A lack of deposition by the precursor alone, or a window's upper end, is therefore no sign that it's stable. In the other limit, if its carbon can also become graphite with no barrier, which may be too easy, the precursor alone first goes on depositing at 275 °C in rev-vdW-DF2. Only bare C atoms and chains become graphite, so any other fragments can jam the face, and delay that by over 100 K. Such swings need the model's uniform layer, and may not be real.", "r²SCAN+rVV10": 0.0, "optB88-vdW": 0.0, "RPBE": 0.0}, {"member": "Rh(acac)(CO)2", "note": "The precursor's carbon has no sink in the model's main runs, so any that stays shuts the face, and limits the growth by assumption. A lack of deposition by the precursor alone, or a window's upper end, is therefore no sign that it's stable. In the other limit, if its carbon can also become graphite with no barrier, which may be too easy, the precursor alone first goes on depositing at 125 °C in rev-vdW-DF2. Only bare C atoms and chains become graphite, so any other fragments can jam the face, and delay that by over 100 K. Near or below the simulated amounts of C*, DFT's layers rebuild the face or react, so their saturation is unsure, and a real face may go on reacting.", "rev-vdW-DF2": 0.0, "r²SCAN+rVV10": 0.0, "optB88-vdW": 0.0, "RPBE": 0.0}, {"member": "Rh(acac)(cod)", "note": "With shared crowding, 0 K. The precursor's own deposition leaves 0 K of rev-vdW-DF2's window if its carbon can also become graphite with no barrier. At 400 °C rev-vdW-DF2 favours solid C after Rh(acac)(cod), by 0.64 eV an atom. The model keeps such atoms on top, for another dose to remove, so a real film may be less pure, or that solid. The precursor's carbon has no sink in the model's main runs, so any that stays shuts the face, and limits the growth by assumption. A lack of deposition by the precursor alone, or a window's upper end, is therefore no sign that it's stable. In the other limit, if its carbon can also become graphite with no barrier, which may be too easy, the precursor alone first goes on depositing at 275 °C in rev-vdW-DF2. Only bare C atoms and chains become graphite, so any other fragments can jam the face, and delay that by over 100 K. At 350 to 400 °C in optB88-vdW the cycles don't settle, but swing, and their mean is given. Such swings need the model's uniform layer, and may not be real.", "rev-vdW-DF2": 25.0, "r²SCAN+rVV10": 0.0, "optB88-vdW": 0.0, "RPBE": 0.0}, {"member": "Rh(acac)3", "note": "With shared crowding, 0 K. The precursor's own deposition leaves 0 K of rev-vdW-DF2's window if its carbon can also become graphite with no barrier. At 400 °C rev-vdW-DF2 favours solid C after Rh(acac)3, by 0.28 eV an atom. The model keeps such atoms on top, for another dose to remove, so a real film may be less pure, or that solid. The precursor's carbon has no sink in the model's main runs, so any that stays shuts the face, and limits the growth by assumption. A lack of deposition by the precursor alone, or a window's upper end, is therefore no sign that it's stable. Only bare C atoms and chains become graphite, so any other fragments can jam the face, and delay that by over 100 K.", "r²SCAN+rVV10": 0.0, "optB88-vdW": 0.0, "RPBE": 0.0}, {"member": "Rh(cod)Cp", "note": "With shared crowding, 0 K. The precursor's own deposition leaves 0 K of rev-vdW-DF2's window if its carbon can also become graphite with no barrier. At 400 °C, in most or all of the last cycles, rev-vdW-DF2 favours solid C after Rh(cod)Cp, by 0.64 eV an atom. The model keeps such atoms on top, for another dose to remove, so a real film may be less pure, or that solid. The precursor's carbon has no sink in the model's main runs, so any that stays shuts the face, and limits the growth by assumption. A lack of deposition by the precursor alone, or a window's upper end, is therefore no sign that it's stable. In the other limit, if its carbon can also become graphite with no barrier, which may be too easy, the precursor alone first goes on depositing at 275 °C in rev-vdW-DF2. Only bare C atoms and chains become graphite, so any other fragments can jam the face, and delay that by over 100 K. Such swings need the model's uniform layer, and may not be real.", "rev-vdW-DF2": 25.0, "r²SCAN+rVV10": 0.0, "optB88-vdW": 0.0, "RPBE": 0.0}, {"member": "Rh(hfac)(CO)2", "note": "With shared crowding, 0 K. At 400 °C rev-vdW-DF2 favours solid C after Rh(hfac)(CO)2, by 0.57 eV an atom. The model keeps such atoms on top, for another dose to remove, so a real film may be less pure, or that solid. The precursor's carbon has no sink in the model's main runs, so any that stays shuts the face, and limits the growth by assumption. A lack of deposition by the precursor alone, or a window's upper end, is therefore no sign that it's stable. In the other limit, if its carbon can also become graphite with no barrier, which may be too easy, the precursor alone still stops up to 650 °C in rev-vdW-DF2. Other residues, or fragments that don't reach bare C, can still shut the face, so that is no sign of stability either. Such swings need the model's uniform layer, and may not be real.", "r²SCAN+rVV10": 25.0, "optB88-vdW": 0.0, "RPBE": 0.0}, {"member": "RhCp(CO)2", "note": "As the precursor lands, a ligand already lets go of much of its hold on the metal, so its binding includes that, and its first barriers aren't those of the whole molecule. Whether a search finds such a form is partly chance, and can make similar precursors' binding differ by over 2 eV. The precursor's carbon has no sink in the model's main runs, so any that stays shuts the face, and limits the growth by assumption. A lack of deposition by the precursor alone, or a window's upper end, is therefore no sign that it's stable. Only bare C atoms and chains become graphite, so any other fragments can jam the face, and delay that by over 100 K. ", "rev-vdW-DF2": 0.0, "r²SCAN+rVV10": 0.0, "optB88-vdW": 0.0, "RPBE": 0.0}, {"member": "[RhCl(CO)2]2", "note": "With shared crowding, 25 K. Its outcome depends on steps whose tops weren't found. The precursor's carbon has no sink in the model's main runs, so any that stays shuts the face, and limits the growth by assumption. A lack of deposition by the precursor alone, or a window's upper end, is therefore no sign that it's stable. In the other limit, if its carbon can also become graphite with no barrier, which may be too easy, the precursor alone first goes on depositing at 200 °C in rev-vdW-DF2. Only bare C atoms and chains become graphite, so any other fragments can jam the face, and delay that by over 100 K. RhCl3 (which is assumed to be as volatile as RhI3) leaves as fast as its vapour pressure in the model allows at 475 to 575 °C in rev-vdW-DF2; 550 to 650 °C in r²SCAN+rVV10; 525 to 650 °C in optB88-vdW. That rate is an upper bound, and the pressure can be several powers of ten off, so any etching, onset or end of growth there is unsure."}, {"member": "[RhCl(PF3)2]2", "note": "With shared crowding, 275 K.", "rev-vdW-DF2": 300.0, "optB88-vdW": 325.0}]}]}